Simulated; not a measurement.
{"material": "P2/c InNbO₄(110) on Ia-3 Gd₂O₃(110)", "family": "junctions of semiconductors and insulators", "design": {"substrate": "Gd2O3", "film": "InNbO4", "fit": 1}, "method": "One abrupt interface between two stoichiometric slabs in vacuum, at 0 K, with the film strained to the substrate. Indices are on the axes of each space group's standard setting. Each crystal was relaxed beforehand in r²SCAN+rVV10 in VASP. The learned potential PET-MAD ranked its faces and endings, and with D3 chose the arrangement, and but for magnetic metals and some other magnets set the film's thinning and inner displacements and each slab's far face, which DFT holds as they are. r²SCAN+rVV10 in our DFT code (PAW, 480 eV, dipole correction) relaxed up to 6 Å on each side of the interface, and the same atoms of each slab alone, for up to three pairs of endings. The values are those of the pair with the highest work of separation less the cost of its two cuts, which is the potential's less what the bare slabs gain in DFT. Band edges are those of the unstrained bulk crystals in HSE06, plus any spin–orbit shift from r²SCAN in VASP, lined up by the atoms' potentials in each slab's middle, and followed to the interface along any field there.", "check_against_measurements": {"summary": "The valence offsets were compared with published measurements on 103 pairs, whatever face was measured, and the conduction offsets on 40, many of them derived from measured gaps. They were 0.91 and 0.93 eV off (root mean square). Half of the valence offsets were within 0.38 eV, but 19 missed by over 1 eV, and the worst by 3.9 eV. Sorted afterwards, those with a face that is said to be made neutral by a partly filled plane, or with a warning of a field, did no better than predicting no change, and those with a gap of over 6 eV were about 1.2 eV off. The work and the dipole are unchecked. About a fifth of the library was added after this comparison: most of its magnets, ordered alloys and semimetals, every crystal of over 24 atoms, and those with Pr, Nd or a noble gas.", "properties": {"valence offset": {"bar": "missed, with a mean error in a change of 0.92 eV, against a bar of 0.35 and 1.76 for predicting no change", "least_change_taken_as_resolved": "0.95 eV"}, "conduction offset": {"bar": "missed, with a mean error in a change of 0.70 eV, against a bar of 0.35 and 1.42 for predicting no change", "least_change_taken_as_resolved": "0.95 eV"}}}, "known_limit": "Where our DFT code holds a lanthanide's 4f shell in the core, it uses pslibrary's PAW files with an added f projector. That projector was set by agreement with VASP, so a repeat in VASP isn't wholly independent.", "warnings": ["The 4f electrons of Gd are held in the core, as for a trivalent atom, by pslibrary's PAW files with an added f projector that was set by agreement with VASP.", "Only those faces of Gd₂O₃ that have small cells were tried, so it may have one of lower energy.", "Nothing tests how far the two crystals would react in time, or whether this interface could be grown. Other faces, endings or oxygen contents can give very different values."], "substrate": {"formula": "Gd2O3", "space_group": "Ia-3", "lattice_lengths_A": [10.717, 10.717, 10.717], "face": "(110)", "cells_in_the_ending": 1, "outer_planes_before_relaxing": "Gd₃O₃, GdO₃ at 0.4 Å, GdO₃ at 1.9 Å, Gd₃O₂ at 2.2 Å", "on_the_relaxed_bare_face": "each element's outermost atom lies at a depth of 0.0 Å for O and 0.0 Å for Gd", "hse06_gap_eV": 5.39, "r2scan_rvv10_gap_without_spin_orbit_coupling_eV": 4.34, "spin_orbit_coupling_included": true, "bare_ionisation_energy_eV": 5.69, "bare_electron_affinity_eV": 0.3}, "film": {"formula": "InNbO4", "space_group": "P2/c", "lattice_lengths_A": [4.849, 5.783, 5.146], "face": "(110)", "cells_in_the_ending": 1, "outer_planes_before_relaxing": "InNbO₂, O₂ at 0.8 Å, O₂ at 2.0 Å, InNbO₂ at 2.7 Å", "on_the_relaxed_bare_face": "each element's outermost atom lies at a depth of 0.0 Å for O, 0.6 Å for In and 0.7 Å for Nb", "note": "The lattice lengths are the unstrained crystal's, and the bare levels the strained film's.", "hse06_gap_eV": 4.87, "r2scan_rvv10_gap_without_spin_orbit_coupling_eV": 3.82, "spin_orbit_coupling_included": true, "bare_ionisation_energy_eV": 8.11, "bare_electron_affinity_eV": 3.24}, "fit": "2 cells of InNbO₄(110) on 1 of Gd₂O₃(110), with [1-11] along [1-1-1], in 81.2 Å² and 220 atoms; the film is strained by +4.2% and +0.3% in the plane and −2.1% along its normal", "values": {"valence_offset_eV": -0.45, "conduction_offset_eV": -0.98, "work_of_separation_J_per_m2": 2.63, "shortest_distance_across_A": 1.97, "interface_dipole_eV": 1.97, "alignment": "staggered (type II), with the lower conduction edge in InNbO₄ and the higher valence edge in Gd₂O₃"}, "standard_errors": {"valence_offset_eV": 0.05, "conduction_offset_eV": 0.05, "interface_dipole_eV": 0.15, "shortest_distance_across_A": 0.01}, "definitions": {"valence_offset_eV": "The film's valence edge less the substrate's.", "conduction_offset_eV": "The film's conduction edge less the substrate's.", "work_of_separation_J_per_m2": "The energy to part the interface into two relaxed slabs, with the film still strained.", "shortest_distance_across_A": "The shortest distance between an atom of the substrate and one of the film.", "interface_dipole_eV": "How far joining raises the film's levels against the substrate's, from where a common vacuum level puts them.", "standard_errors": "Rough allowances for tied endings, a field in a slab, charge in r²SCAN's bands or a semimetal's gap on the k-mesh. They aren't statistical, and leave out the method's own error."}, "search": ["the learned potential PET-MAD, with D3's dispersion, relaxed 64 placings of 2 pairs of endings, and has a work of separation of 2.59 J/m² for this one", "Gd₂O₃ ends, before relaxing and in one cell of its face, in Gd₃O₃, GdO₃ at 0.4 Å, GdO₃ at 1.9 Å, Gd₃O₂ at 2.2 Å", "InNbO₄ ends, before relaxing and in one cell of its face, in InNbO₂, O₂ at 0.8 Å, O₂ at 2.0 Å, InNbO₂ at 2.7 Å", "the potential has no spin, and was given Y in place of Gd"], "other_endings": ["in the same DFT with Gd₂O₃ ending in GdO₃, Gd₃O₂ at 0.4 Å, O at 0.6 Å, Gd₃O₃ at 2.1 Å, which ranks 0.00 J/m² behind: valence offset −0.55 eV, conduction offset −1.07 eV, dipole +1.66 eV and work of separation 2.63 J/m², with a bare ionisation energy of 5.90 eV for Gd₂O₃ and Nb–O nearest across (its joined cell's furthest atom, of O, moved 0.42 Å)", "another pair of endings ties with the first, in this ranking or in the potential's alone, so its values could have come first"], "bonding": "shortest distance across 1.97 Å (Nb–O, the film's atom first); contacts within 1.17 times their covalent radii and 0.7 Å of both atoms' shortest: Nb–O 3.7 per nm² at 1.97–2.16 Å, In–O 3.7 per nm² at 2.18–2.28 Å, O–Gd 9.9 per nm² at 2.27–2.69 Å", "structure": {"cell_A": [[9.281, 0.0, 0.0], [-3.094, 8.75, 0.0], [0.0, 0.0, 50.4]], "symbols": "O Gd O O Gd Gd O O Gd O Gd O O O Gd Gd O O O Gd O Gd O O Gd Gd O O Gd O Gd O O O Gd Gd O O O Gd O Gd O O Gd Gd O O Gd O Gd O O O Gd Gd O O O Gd O Gd O O Gd Gd O O Gd O Gd O O O Gd Gd O O O Gd O Gd O O Gd Gd O O Gd O Gd O O O Gd Gd O O O Gd O O Nb In O O O O In Nb O O O O Nb In O O O O In Nb O O O O Nb In O O O O In Nb O O O O Nb In O O O O In Nb O O O O Nb In O O O O In Nb O O O O Nb In O O O O In Nb O O O O Nb In O O O O In Nb O O O O Nb In O O O O In Nb O O O O Nb In O O O O In Nb O O O O Nb In O O O O In Nb O O", "substrate_atoms": 100, "positions_from_the_learned_potential_A": [[0.88, 4.3, 7.15], [4.34, 0.21, 7.35], [3.85, 2.33, 7.22], [6.72, 5.98, 7.39], [1.56, 2.26, 7.53], [4.66, 6.6, 7.54], [2.48, 7.08, 7.43], [-0.64, 2.02, 7.73], [-1.24, 4.23, 7.69], [2.29, 0.02, 7.75], [1.75, 5.41, 8.85], [5.31, 7.93, 9.06], [5.32, 0.85, 9.14], [4.09, 5.29, 9.12], [4.47, 3.04, 9.23], [-1.75, 7.35, 9.14], [6.68, 3.42, 9.36], [2.13, 3.16, 9.43], [-0.47, 5.47, 9.37], [7.56, 1.28, 9.46], [-0.74, 8.64, 10.77], [4.43, 6.73, 10.9], [2.1, 6.54, 10.85], [-0.47, 2.34, 11.03], [-1.54, 4.38, 11.11], [4.63, 0.0, 11.12], [6.66, 6.42, 11.17], [4.1, 2.22, 11.35], [1.75, 2.04, 11.34], [6.93, 0.08, 11.43], [-1.35, 7.52, 12.71], [6.68, 3.27, 12.78], [4.1, 5.64, 12.8], [-0.49, 5.32, 12.88], [1.74, 5.74, 12.95], [7.93, 1.37, 12.95], [2.08, 3.5, 13.02], [0.86, 7.94, 13.1], [0.86, 0.82, 13.11], [4.45, 3.42, 13.19], [3.95, 8.74, 14.52], [7.54, 4.51, 14.61], [-2.35, 6.8, 14.62], [3.83, 1.87, 14.75], [4.64, 6.56, 14.84], [1.55, 2.19, 14.84], [-0.74, 2.5, 14.94], [2.35, 6.32, 15.07], [1.74, 8.61, 15.08], [5.33, 4.38, 15.16], [7.93, 0.96, 16.5], [2.24, 3.55, 16.57], [-0.86, 5.19, 16.58], [1.01, 0.88, 16.67], [-1.74, 7.38, 16.74], [4.45, 3.01, 16.74], [0.49, 7.81, 16.81], [5.18, 7.49, 16.89], [5.7, 1.11, 16.9], [1.35, 5.61, 16.98], [5.45, 4.3, 18.31], [1.35, 2.32, 18.39], [8.27, 2.14, 18.41], [2.6, 6.7, 18.54], [4.64, 0.0, 18.63], [-1.55, 4.38, 18.63], [3.58, 2.05, 18.73], [-2.08, 6.61, 18.86], [4.83, 6.43, 18.87], [0.74, 4.45, 18.95], [4.85, 3.14, 20.27], [0.47, 7.66, 20.33], [1.03, 1.25, 20.31], [5.7, 0.94, 20.41], [7.92, 1.36, 20.47], [1.75, 5.75, 20.51], [5.18, 7.9, 20.54], [7.06, 3.55, 20.63], [3.95, 5.2, 20.63], [-1.75, 7.8, 20.72], [0.94, 4.32, 22.05], [4.45, 0.13, 22.13], [3.87, 2.4, 22.16], [6.88, 6.27, 22.24], [1.6, 2.2, 22.28], [4.59, 6.57, 22.32], [2.32, 6.86, 22.44], [-0.66, 1.9, 22.52], [-1.3, 4.25, 22.54], [2.21, 0.03, 22.74], [1.77, 5.35, 24.1], [5.22, 7.71, 24.25], [5.54, 0.77, 23.94], [4.17, 5.14, 23.9], [4.57, 2.96, 24.31], [-1.81, 7.33, 24.19], [6.82, 3.34, 24.23], [2.16, 3.09, 24.38], [-0.43, 5.6, 24.13], [7.68, 1.19, 24.4], [2.7, 3.85, 43.18], [5.84, 2.22, 43.25], [4.41, 3.26, 42.54], [1.11, 5.15, 42.6], [2.01, 0.49, 42.11], [-0.44, 3.94, 41.99], [4.11, 2.32, 40.95], [2.03, 5.87, 40.86], [2.34, 1.29, 40.22], [-0.81, 3.44, 40.27], [0.44, 8.15, 40.05], [1.37, 3.16, 40.04], [-0.12, 5.03, 39.29], [3.91, 4.43, 39.25], [2.06, 4.74, 39.07], [5.17, 2.56, 39.01], [8.45, 2.28, 38.48], [3.32, 1.62, 38.33], [1.71, 4.06, 37.34], [5.83, 3.36, 37.18], [-0.16, 3.12, 36.66], [2.9, 0.94, 36.61], [1.05, 1.24, 36.45], [5.11, 0.65, 36.42], [3.58, 2.49, 35.62], [1.45, 6.27, 35.58], [5.79, 2.2, 35.43], [2.66, 4.39, 35.38], [-0.23, 8.54, 34.86], [0.79, 3.45, 34.7], [5.38, 1.53, 33.7], [3.3, 5.21, 33.54], [3.51, 0.6, 33.02], [0.38, 2.79, 32.97], [1.62, 7.47, 32.82], [2.58, 2.5, 32.78], [1.06, 4.34, 31.98], [5.12, 3.74, 31.95], [3.27, 4.05, 31.79], [6.32, 1.87, 31.74], [0.34, 1.63, 31.22], [4.46, 0.93, 31.06], [2.88, 3.35, 30.08], [7.02, 2.71, 29.94], [1.01, 2.45, 29.44], [4.06, 0.24, 29.35], [2.23, 0.55, 29.08], [0.1, 4.37, 29.18], [4.8, 1.81, 28.37], [2.68, 5.58, 28.39], [0.85, 5.88, 28.15], [3.9, 3.71, 28.2], [0.98, 7.82, 27.58], [1.99, 2.83, 27.53], [0.59, 5.16, 26.47], [4.37, 4.37, 26.3], [1.9, 8.67, 25.89], [1.71, 1.96, 25.93], [-0.12, 2.44, 25.53], [3.59, 1.44, 25.68], [5.8, 8.23, 43.18], [-0.34, 6.59, 43.25], [-1.78, 7.63, 42.54], [7.3, 0.78, 42.6], [5.11, 4.87, 42.11], [2.66, 8.32, 41.99], [-2.08, 6.7, 40.95], [8.22, 1.5, 40.86], [5.43, 5.67, 40.22], [2.29, 7.82, 40.27], [6.63, 3.77, 40.05], [4.47, 7.54, 40.04], [6.07, 0.66, 39.29], [0.82, 0.06, 39.25], [8.25, 0.36, 39.07], [-1.02, 6.93, 39.01], [2.26, 6.66, 38.48], [6.41, 5.99, 38.33], [4.81, 8.43, 37.34], [-0.36, 7.73, 37.18], [2.94, 7.5, 36.66], [5.99, 5.31, 36.61], [4.15, 5.62, 36.45], [-1.08, 5.02, 36.42], [6.68, 6.87, 35.62], [7.64, 1.89, 35.58], [-0.4, 6.57, 35.43], [8.85, 0.02, 35.38], [5.95, 4.16, 34.86], [3.89, 7.83, 34.7], [-0.81, 5.91, 33.7], [0.21, 0.83, 33.54], [6.6, 4.97, 33.02], [3.47, 7.16, 32.97], [7.81, 3.09, 32.82], [5.68, 6.87, 32.78], [4.15, 8.71, 31.98], [-1.07, 8.12, 31.95], [-2.92, 8.42, 31.79], [0.14, 6.24, 31.74], [3.43, 6.01, 31.22], [-1.73, 5.3, 31.06], [5.99, 7.77, 30.04], [0.82, 7.08, 29.94], [4.13, 6.84, 29.4], [7.22, 4.68, 29.31], [5.37, 4.98, 29.17], [3.2, 8.73, 29.16], [-1.38, 6.22, 28.29], [-0.42, 1.21, 28.33], [7.01, 1.56, 28.25], [-2.41, 8.06, 28.02], [7.2, 3.5, 27.6], [4.98, 7.17, 27.37], [6.69, 1.02, 26.47], [1.27, 0.08, 26.06], [-1.29, 4.31, 25.8], [4.68, 6.18, 25.72], [2.81, 6.84, 25.49], [6.59, 5.9, 25.65]], "relaxed_positions_A": [[0.88, 4.3, 7.15], [4.34, 0.21, 7.35], [3.85, 2.33, 7.22], [6.72, 5.98, 7.39], [1.56, 2.26, 7.53], [4.66, 6.6, 7.54], [2.48, 7.08, 7.43], [-0.64, 2.02, 7.73], [-1.24, 4.23, 7.69], [2.29, 0.02, 7.75], [1.75, 5.41, 8.85], [5.31, 7.93, 9.06], [5.32, 0.85, 9.14], [4.09, 5.29, 9.12], [4.47, 3.04, 9.23], [-1.75, 7.35, 9.14], [6.68, 3.42, 9.36], [2.13, 3.16, 9.43], [-0.47, 5.47, 9.37], [7.56, 1.28, 9.46], [-0.74, 8.64, 10.77], [4.43, 6.73, 10.9], [2.1, 6.54, 10.85], [-0.47, 2.34, 11.03], [-1.54, 4.38, 11.11], [4.63, 0.0, 11.12], [6.66, 6.42, 11.17], [4.1, 2.22, 11.35], [1.75, 2.04, 11.34], [6.93, 0.08, 11.43], [-1.35, 7.52, 12.71], [6.68, 3.27, 12.78], [4.1, 5.64, 12.8], [-0.49, 5.32, 12.88], [1.74, 5.74, 12.95], [7.93, 1.37, 12.95], [2.08, 3.5, 13.02], [0.86, 7.94, 13.1], [0.86, 0.82, 13.11], [4.45, 3.42, 13.19], [3.95, 8.74, 14.52], [7.54, 4.51, 14.61], [-2.35, 6.8, 14.62], [3.83, 1.87, 14.75], [4.64, 6.56, 14.84], [1.55, 2.19, 14.84], [-0.74, 2.5, 14.94], [2.35, 6.32, 15.07], [1.74, 8.61, 15.08], [5.33, 4.38, 15.16], [7.93, 0.96, 16.5], [2.24, 3.55, 16.57], [-0.86, 5.19, 16.58], [1.01, 0.88, 16.67], [-1.74, 7.38, 16.74], [4.45, 3.01, 16.74], [0.49, 7.81, 16.81], [5.18, 7.49, 16.89], [5.7, 1.11, 16.9], [1.35, 5.61, 16.98], [5.45, 4.3, 18.31], [1.35, 2.32, 18.39], [8.27, 2.14, 18.41], [2.6, 6.7, 18.54], [4.64, 0.0, 18.63], [-1.55, 4.38, 18.63], [3.58, 2.05, 18.73], [-2.08, 6.61, 18.86], [4.83, 6.43, 18.87], [0.74, 4.45, 18.95], [4.84, 3.14, 20.31], [0.48, 7.65, 20.37], [1.04, 1.26, 20.37], [5.7, 0.94, 20.45], [7.93, 1.36, 20.52], [1.74, 5.74, 20.55], [5.18, 7.89, 20.58], [7.06, 3.56, 20.67], [3.94, 5.2, 20.68], [-1.74, 7.79, 20.77], [0.92, 4.34, 22.14], [4.46, 0.13, 22.2], [3.9, 2.42, 22.26], [6.89, 6.28, 22.34], [1.61, 2.21, 22.36], [4.59, 6.57, 22.39], [2.31, 6.84, 22.53], [-0.67, 1.88, 22.62], [-1.32, 4.23, 22.63], [2.23, 0.02, 22.8], [1.77, 5.35, 24.22], [5.21, 7.67, 24.37], [5.55, 0.75, 24.07], [4.18, 5.14, 24.03], [4.58, 2.94, 24.44], [-1.79, 7.35, 24.31], [6.83, 3.34, 24.37], [2.15, 3.07, 24.5], [-0.45, 5.59, 24.26], [7.71, 1.15, 24.55], [2.68, 3.86, 43.33], [5.82, 2.23, 43.4], [4.38, 3.27, 42.69], [1.09, 5.16, 42.76], [1.99, 0.5, 42.26], [-0.46, 3.95, 42.14], [4.08, 2.33, 41.1], [2.0, 5.88, 41.02], [2.31, 1.3, 40.38], [-0.83, 3.45, 40.42], [0.41, 8.16, 40.2], [1.35, 3.17, 40.19], [-0.15, 5.04, 39.44], [3.89, 4.44, 39.4], [2.04, 4.75, 39.22], [5.14, 2.56, 39.16], [8.42, 2.29, 38.64], [3.29, 1.63, 38.48], [1.69, 4.06, 37.49], [5.8, 3.37, 37.33], [-0.18, 3.13, 36.81], [2.87, 0.95, 36.76], [1.03, 1.25, 36.61], [5.08, 0.66, 36.57], [3.56, 2.5, 35.77], [1.42, 6.28, 35.74], [5.76, 2.21, 35.58], [2.63, 4.4, 35.53], [-0.26, 8.54, 35.01], [0.77, 3.46, 34.85], [5.35, 1.54, 33.86], [3.28, 5.22, 33.7], [3.48, 0.6, 33.18], [0.35, 2.8, 33.13], [1.6, 7.48, 32.97], [2.56, 2.51, 32.94], [1.03, 4.35, 32.13], [5.09, 3.75, 32.1], [3.24, 4.06, 31.95], [6.3, 1.87, 31.9], [0.31, 1.64, 31.37], [4.43, 0.94, 31.22], [2.86, 3.37, 30.23], [7.0, 2.72, 30.09], [0.99, 2.45, 29.57], [4.04, 0.25, 29.49], [2.2, 0.56, 29.23], [0.07, 4.37, 29.33], [4.78, 1.82, 28.52], [2.65, 5.6, 28.53], [0.82, 5.9, 28.3], [3.88, 3.73, 28.35], [0.96, 7.84, 27.73], [1.98, 2.85, 27.67], [0.57, 5.19, 26.62], [4.35, 4.37, 26.43], [1.9, 8.66, 26.03], [1.69, 1.97, 26.07], [-0.13, 2.49, 25.67], [3.55, 1.39, 25.8], [5.77, 8.24, 43.33], [-0.37, 6.6, 43.4], [-1.8, 7.64, 42.69], [7.28, 0.79, 42.76], [5.08, 4.87, 42.26], [2.63, 8.32, 42.14], [-2.1, 6.71, 41.1], [8.19, 1.51, 41.02], [5.4, 5.68, 40.38], [2.26, 7.83, 40.42], [6.6, 3.78, 40.2], [4.44, 7.54, 40.19], [6.04, 0.67, 39.44], [0.79, 0.07, 39.4], [8.22, 0.37, 39.22], [-1.05, 6.94, 39.16], [2.24, 6.66, 38.64], [6.38, 6.0, 38.48], [4.78, 8.44, 37.49], [-0.39, 7.74, 37.33], [2.91, 7.5, 36.81], [5.97, 5.32, 36.76], [4.12, 5.63, 36.61], [-1.11, 5.03, 36.57], [6.65, 6.87, 35.77], [7.61, 1.9, 35.74], [-0.42, 6.58, 35.58], [8.82, 0.03, 35.53], [5.93, 4.17, 35.01], [3.86, 7.84, 34.85], [-0.84, 5.91, 33.86], [0.19, 0.84, 33.7], [6.57, 4.98, 33.18], [3.44, 7.17, 33.13], [7.78, 3.1, 32.97], [5.65, 6.88, 32.94], [4.13, 8.72, 32.13], [-1.1, 8.13, 32.1], [-2.95, 8.43, 31.95], [0.11, 6.25, 31.9], [3.4, 6.02, 31.37], [-1.76, 5.31, 31.22], [5.96, 7.79, 30.2], [0.81, 7.1, 30.09], [4.11, 6.84, 29.53], [7.21, 4.69, 29.46], [5.35, 4.99, 29.32], [3.17, 8.74, 29.31], [-1.41, 6.23, 28.45], [-0.46, 1.23, 28.48], [6.97, 1.58, 28.4], [-2.45, 8.07, 28.16], [7.17, 3.51, 27.75], [4.96, 7.17, 27.5], [6.65, 1.05, 26.61], [1.18, 0.11, 26.18], [-1.3, 4.31, 25.94], [4.68, 6.17, 25.83], [2.81, 6.84, 25.63], [6.58, 5.9, 25.79]], "largest_force_eV_per_A": 0.068}, "run_times": ["structure search with the learned potential PET-MAD and D3 (220 atoms): 540 s on 16 vCPUs (Intel Xeon).", "r²SCAN+rVV10 potentials and edges of a bulk crystal in our DFT code (40 atoms): 15 s on 16 vCPUs (AMD EPYC).", "HSE06 band edges of a bulk crystal in our DFT code (40 atoms): 206 s on 60 vCPUs (AMD EPYC).", "r²SCAN+rVV10 potentials and edges of a bulk crystal in our DFT code (12 atoms): 7 s on 16 vCPUs (AMD EPYC).", "HSE06 band edges of a bulk crystal in our DFT code (12 atoms): 10 s on 16 vCPUs (AMD EPYC).", "r²SCAN+rVV10 relaxation of a slab in our DFT code, 4 runs (100 to 220 atoms): 327 to 4,573 s each on 16 vCPUs (AMD EPYC, Intel Xeon).", "r²SCAN+rVV10 single point of a slab in our DFT code, 2 runs (220 atoms): 774 to 1,301 s each on 60 vCPUs (AMD EPYC, Intel Xeon).", "r²SCAN+rVV10 single point of a slab in our DFT code, 2 runs (100 atoms): 409 s each on 16 vCPUs (Intel Xeon).", "r²SCAN+rVV10 relaxation of a slab in our DFT code (120 atoms): 101 s on 16 vCPUs (Intel Xeon).", "r²SCAN+rVV10 single point of a slab in our DFT code (120 atoms): 172 s on 16 vCPUs (Intel Xeon)."]}